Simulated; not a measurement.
{"formula": "BaAu2GeS4", "space_group": "C222_1", "property": "orbital make-up of the electronic states", "method": {"name": "r²SCAN, with Löwdin's projections of the states", "program": "our DFT code", "known_error": "In our tests on 61 crystals, our DFT code and VASP agreed within 0.05 eV on a centre and 1 point on a share nine times in ten, but another choice of orbitals often changes a share by 10 to 60% of itself, and typically moves a centre by 0.1 eV, or by 0.3 for an early metal's d and 0.7 for a metal's p."}, "notes": ["Our DFT code projects the states on free atoms' orbitals, made orthogonal by Löwdin's method, and our own script averages over energy, so counts and shares are approximate.", "A shell's centre is the mean energy of the middle 80% of its filled states, over all its element's atoms, and its marks are the means around their 10% and 90% points. Its count includes its share of the bonds, so a formally empty shell has one too.", "Energies are from the valence-band top, and states are counted down to −12 eV, or −17 for Ba 5p, Ge 4s, Ge 4p and S 3p. A shell may have gaps between its marks, so its centre is a mean and needn't be a level. Weight in a distant band can pull a mark far out, and the centre too.", "The shares of the highest filled and the lowest empty state are means over any states that are degenerate with them. Those within 0.3 eV can differ, since a flatter band nearby can outweigh that state.", "The rest of the states lies in shells that aren't named, such as most elements' outer s, or in no orbital, as between the atoms. At the lowest empty state it is so large that the named shells are a poor description. Most metals' empty p shells aren't projected on, so their neighbours' counts and shares take in part of that weight.", "The empty d shell of Ba is projected on for the shares, and not for the counts.", "The d shell of Ba is wide enough to take in part of the neighbours' states, so its weight in the filled states can be too high.", "These states are calculated without spin–orbit coupling, which would split Au 5d and Ba 5p.", "The remaining notes are on the crystal's structure and ground state.", "The gap in r²SCAN is typically 20 to 30% too narrow, by our tests."], "structure": {"cell": {"a": 6.471, "b": 11.122, "c": 11.096}, "sites": [["Ba", "4b", 0, 0.2272, 0.25], ["Au", "8c", 0.0207, 0.0925, 0.5932], ["Ge", "4a", 0.4791, 0, 0], ["S", "8c", 0.1806, 0.335, 1], ["S", "8c", 0.2167, 0.4903, 0.3324]], "relaxed_in": "r²SCAN", "starting_structure": "a guess, made by putting other elements into another crystal's structure, and relaxing or resizing it with learned potentials"}, "values": {"filled_shells": {"Ba 5p": {"electrons_per_atom": 6.0, "centre_eV": -13.08, "lower_mark_eV": -13.8, "upper_mark_eV": -12.6}, "Au 5d": {"electrons_per_atom": 9.6, "centre_eV": -3.45, "lower_mark_eV": -5.2, "upper_mark_eV": -1.7}, "Ge 4s": {"electrons_per_atom": 1.2, "centre_eV": -10.53, "lower_mark_eV": -14.9, "upper_mark_eV": -6.0}, "Ge 4p": {"electrons_per_atom": 2.2, "centre_eV": null, "lower_mark_eV": null, "upper_mark_eV": -2.6}, "S 3p": {"electrons_per_atom": 4.8, "centre_eV": -3.25, "lower_mark_eV": -6.2, "upper_mark_eV": -1.3}}, "shares_within_0.3_eV_of_the_valence_band_top_percent": {"S 3p": 36, "Au 5d": 35, "Ge 4p": 1, "Ba 5d": 1, "the rest": 27}, "shares_within_0.3_eV_of_the_conduction_band_bottom_percent": {"Ba 5d": 26, "S 3p": 20, "Ge 4s": 12, "Au 5d": 5, "the rest": 36}, "shares_of_the_highest_filled_state_percent": {"S 3p": 36, "Au 5d": 35, "Ge 4p": 1, "the rest": 28}, "shares_of_the_lowest_empty_state_percent": {"Ba 5d": 29, "S 3p": 14, "Ge 4s": 10, "Au 5d": 5, "the rest": 41}}, "ground_state": {"method": "r²SCAN", "program": "our DFT code", "energy_above_hull_meV_per_atom": 0, "magnetic_order": "none"}, "notes_on_the_results": {"notes": ["Part of Ge 4p lies far down, among the s bands, which pull its lower mark down to −13.7 eV, and can pull its centre too, which comes out at −6.98 eV, so neither is given as a value.", "The highest energy at which Ba 5p holds most of the states is −12.44 eV, and the next band begins 3.75 eV above that."]}, "run_times": {"this_property": ["Our DFT code, r²SCAN single point with density of states, 2 runs (16 atoms, 75 k-points, 500-point k-mesh for the density of states): 61 to 65 s each on 16 vCPUs (AMD EPYC).", "Of these, the runs added for the analysis of the shells (methods run: r²SCAN) used 17 vCPU-minutes.", "Of these, the runs added for the analysis of the band edges (methods run: r²SCAN) used 16 vCPU-minutes.", "A calculation may also rest on runs that weren't added for it."]}}